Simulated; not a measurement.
{"material": "amorphous Y₃₂Si₂₈Mg₂₇Al₁₃ oxide", "family": "silicate, aluminate and oxynitride glasses", "design": {"Al": 13, "Mg": 27, "Sr": 0, "La": 0, "Y": 32, "Sc": 0, "Ta": 0, "Ti": 0, "nitrogen": 0}, "nominal_atomic_percent": {"Y": 12.77, "Si": 11.18, "Mg": 10.78, "Al": 5.19, "O": 60.08}, "method": "One small cell of this glass, which a learned potential quenched from the melt. r²SCAN in the DFT code relaxed the atoms without spin, in a cell whose volume the potential had set, and HSE06 was run on the result. A gap lies between a cell's highest filled and lowest empty levels at Γ, so tail and defect states count. The formation energy is from the elements' crystals and O₂ and N₂ molecules, with no correction. The quench is many orders of magnitude faster than any real melt's, and the glass has no hydrogen or pores, so a deposited film may be denser or lighter. This composition may crystallise or unmix when it is really melted.", "check_against_measurements": "None of these values has been checked against measurements.", "atoms_in_the_cell": {"Al": 4, "Mg": 9, "O": 48, "Si": 9, "Y": 10}, "shows_crystalline_order": false, "formation_energy_ev_per_atom": -3.253, "r2scan_gap_ev": 4.376, "hse06_gap_ev": 5.441, "relaxation": {"converged": true, "steps": 6, "energy_change_ev": -0.077, "largest_force_left_ev_per_angstrom": 0.046}, "structure_from_the_learned_potential": {"cubic_cell_side_angstrom": 10.049, "positions_angstrom": {"Al": [[5.844, 7.174, 3.958], [6.611, 9.837, 2.064], [1.407, 0.387, 2.588], [3.891, 0.617, 0.516]], "Mg": [[3.799, 3.506, 9.994], [6.499, 2.349, 9.607], [1.489, 9.289, 8.829], [8.016, 5.629, 8.774], [0.767, 9.531, 5.267], [8.897, 8.399, 2.928], [8.462, 5.113, 1.747], [3.79, 6.102, 8.311], [0.713, 6.934, 6.77]], "O": [[6.364, 2.939, 5.992], [8.245, 9.576, 1.31], [9.377, 6.487, 2.912], [1.883, 1.121, 4.142], [0.343, 4.265, 2.16], [4.982, 4.645, 1.04], [5.42, 9.602, 0.811], [1.995, 6.065, 3.642], [4.566, 1.395, 3.955], [0.722, 8.966, 3.27], [1.474, 5.087, 6.436], [6.996, 9.411, 6.669], [3.485, 9.785, 9.028], [0.361, 1.528, 1.881], [9.368, 8.286, 6.302], [2.511, 2.046, 9.767], [9.968, 0.414, 9.441], [7.158, 7.042, 5.339], [7.408, 7.36, 8.028], [4.318, 7.968, 4.53], [4.298, 7.601, 7.194], [2.806, 9.864, 1.709], [2.111, 8.134, 5.838], [3.097, 2.764, 5.812], [4.881, 2.481, 8.272], [8.819, 0.833, 5.068], [9.524, 3.639, 5.194], [4.189, 10.017, 6.242], [3.287, 3.464, 3.404], [6.886, 3.992, 8.388], [4.931, 2.074, 0.857], [1.45, 6.598, 1.276], [7.589, 4.0, 3.129], [5.477, 5.382, 4.293], [7.179, 6.045, 0.666], [1.131, 0.285, 7.113], [2.443, 5.002, 9.442], [0.12, 2.977, 7.719], [6.831, 8.674, 3.402], [6.937, 1.309, 2.955], [9.811, 5.25, 9.793], [7.418, 0.583, 8.985], [9.056, 5.394, 6.965], [1.273, 7.292, 8.727], [5.084, 6.997, 2.248], [8.343, 2.254, 0.527], [4.88, 6.909, 9.69], [4.64, 4.801, 7.082]], "Si": [[8.553, 0.643, 0.152], [3.168, 2.105, 4.322], [0.775, 5.77, 2.62], [5.678, 3.583, 7.36], [0.1, 4.196, 6.61], [1.204, 6.029, 9.766], [5.571, 6.158, 0.9], [7.779, 7.966, 6.563], [3.694, 8.484, 5.996]], "Y": [[0.533, 2.9, 0.116], [5.497, 3.185, 2.711], [9.027, 2.309, 3.395], [6.318, 0.639, 5.034], [5.624, 8.805, 8.68], [9.11, 0.934, 7.217], [2.992, 7.839, 2.643], [7.504, 4.812, 5.189], [2.972, 1.43, 7.547], [3.365, 4.938, 5.118]]}}, "structure_relaxed_by_dft": {"cubic_cell_side_angstrom": 10.049, "positions_angstrom": {"Al": [[5.85, 7.176, 3.966], [6.61, 9.852, 2.06], [1.42, 0.387, 2.604], [3.887, 0.612, 0.52]], "Mg": [[3.781, 3.503, 0.001], [6.496, 2.329, 9.617], [1.468, 9.273, 8.828], [8.005, 5.633, 8.77], [0.729, 9.528, 5.259], [8.903, 8.386, 2.89], [8.484, 5.11, 1.723], [3.779, 6.077, 8.3], [0.7, 6.942, 6.749]], "O": [[6.377, 2.948, 6.0], [8.242, 9.598, 1.311], [9.388, 6.479, 2.888], [1.901, 1.109, 4.157], [0.36, 4.272, 2.144], [4.982, 4.658, 1.03], [5.424, 9.617, 0.8], [1.993, 6.065, 3.636], [4.576, 1.401, 3.929], [0.705, 8.98, 3.27], [1.499, 5.097, 6.461], [6.941, 9.38, 6.636], [3.473, 9.785, 9.028], [0.389, 1.543, 1.908], [9.343, 8.285, 6.311], [2.509, 2.037, 9.801], [9.977, 0.419, 9.45], [7.152, 7.029, 5.337], [7.385, 7.349, 8.023], [4.316, 7.987, 4.52], [4.268, 7.573, 7.171], [2.806, 9.848, 1.721], [2.089, 8.139, 5.809], [3.124, 2.758, 5.811], [4.896, 2.436, 8.267], [8.824, 0.849, 5.083], [9.547, 3.646, 5.218], [4.147, 10.011, 6.25], [3.281, 3.463, 3.413], [6.888, 3.978, 8.403], [4.919, 2.081, 0.876], [1.457, 6.606, 1.259], [7.613, 4.01, 3.126], [5.473, 5.377, 4.275], [7.176, 6.054, 0.669], [1.115, 0.28, 7.109], [2.412, 4.975, 9.449], [0.16, 3.001, 7.74], [6.831, 8.688, 3.402], [6.947, 1.322, 2.956], [9.79, 5.254, 9.8], [7.419, 0.573, 8.976], [9.068, 5.406, 6.975], [1.272, 7.273, 8.714], [5.103, 7.008, 2.239], [8.351, 2.252, 0.515], [4.872, 6.908, 9.68], [4.65, 4.778, 7.086]], "Si": [[8.551, 0.643, 0.138], [3.177, 2.101, 4.326], [0.787, 5.771, 2.605], [5.68, 3.56, 7.38], [0.117, 4.217, 6.626], [1.186, 6.019, 9.757], [5.569, 6.164, 0.89], [7.761, 7.962, 6.564], [3.666, 8.479, 5.986]], "Y": [[0.55, 2.901, 0.136], [5.495, 3.196, 2.721], [9.058, 2.324, 3.416], [6.327, 0.659, 5.031], [5.611, 8.796, 8.651], [9.137, 0.996, 7.231], [3.02, 7.828, 2.636], [7.519, 4.821, 5.191], [2.952, 1.436, 7.562], [3.378, 4.926, 5.121]]}}, "run_times": ["a learned potential's quench at 7 K/ps in LAMMPS, 4 melts to a run, 4 runs (398 to 401 atoms): 3,438 to 3,697 s each on 4 vCPUs (AMD EPYC).", "a learned potential's quench of 6 small cells in LAMMPS (80 atoms): 309 s on 4 vCPUs (AMD EPYC).", "r²SCAN relaxation, 6 runs (78 to 80 atoms): 32 to 63 s each on 16 vCPUs (Intel Xeon).", "r²SCAN single point, 6 runs (78 to 80 atoms): 8 to 15 s each on 16 vCPUs (Intel Xeon).", "HSE06 single point, 6 runs (78 to 80 atoms): 24 to 42 s each on 16 vCPUs (Intel Xeon)."]}